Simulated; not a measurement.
{"formula": "Mg2PaN3", "space_group": "Immm", "property": "orbital make-up of the electronic states", "method": {"name": "r²SCAN, with Löwdin's projections of the states", "program": "our DFT code", "known_error": "In our tests on 61 crystals, our DFT code and VASP agreed within 0.05 eV on a centre and 1 point on a share nine times in ten, but another choice of orbitals often changes a share by 10 to 60% of itself, and typically moves a centre by 0.1 eV, or by 0.3 for an early metal's d and 0.7 for a metal's p."}, "notes": ["Our DFT code projects the states on free atoms' orbitals, made orthogonal by Löwdin's method, and our own script averages over energy, so counts and shares are approximate.", "A shell's centre is the mean energy of the middle 80% of its filled states, over all its element's atoms, and its marks are the means around their 10% and 90% points. Its count includes its share of the bonds, so a formally empty shell has one too.", "What a shell has below the lowest energy that is counted, as in the 2s bands of N, O and F, is left out, so its count can be short.", "Energies are from the valence-band top, and states are counted down to −12 eV. A shell may have gaps between its marks, so its centre is a mean and needn't be a level. Weight in a distant band can pull a mark far out, and the centre too.", "In reality the 5f states of Pa are much changed by spin–orbit coupling and by correlation, which are left out, so their figures are only a rough guide.", "The shares of the highest filled and the lowest empty state are means over any states that are degenerate with them. Those within 0.3 eV can differ, since a flatter band nearby can outweigh that state.", "The rest of the states lies in shells that aren't named, such as most elements' outer s, or in no orbital, as between the atoms. Most metals' empty p shells aren't projected on, so their neighbours' counts and shares take in part of that weight.", "The d shell of Pa is wide enough to take in part of the neighbours' states, so its weight in the filled states can be too high.", "The remaining notes are on the crystal's structure and ground state.", "Few compounds of Pa have been made, so a missing competing phase is likelier than usual.", "The gap in r²SCAN is typically 20 to 30% too narrow, by our tests.", "With spin–orbit coupling a gap in r²SCAN is usually too narrow, so it needn't be nearer the real one than the gap without."], "structure": {"cell": {"a": 3.411, "b": 4.512, "c": 9.736}, "sites": [["Mg", "4i", 0, 0, 0.3283], ["Pa", "2a", 0, 0, 0], ["N", "2d", 0.5, 0, 0.5], ["N", "4j", 0.5, 0, 0.1602]], "relaxed_in": "r²SCAN", "starting_structure": "a guess, made by putting other elements into another crystal's structure, and relaxing or resizing it with learned potentials"}, "values": {"filled_shells": {"Pa 6d": {"electrons_per_atom": 2.1, "centre_eV": -3.46, "lower_mark_eV": -5.1, "upper_mark_eV": -1.7}, "Pa 5f": {"electrons_per_atom": 1.7, "centre_eV": -1.88, "lower_mark_eV": -4.5, "upper_mark_eV": -0.6}, "N 2p": {"electrons_per_atom": 4.3, "centre_eV": -2.34, "lower_mark_eV": -4.3, "upper_mark_eV": -0.8}}, "shares_within_0.3_eV_of_the_valence_band_top_percent": {"N 2p": 74, "Pa 5f": 14, "Pa 6d": 1, "the rest": 11}, "shares_within_0.3_eV_of_the_conduction_band_bottom_percent": {"Pa 5f": 93, "Pa 6d": 3, "N 2p": 2, "the rest": 2}, "shares_of_the_highest_filled_state_percent": {"N 2p": 80, "Pa 5f": 10, "the rest": 11}, "shares_of_the_lowest_empty_state_percent": {"Pa 5f": 93, "Pa 6d": 2, "N 2p": 1, "the rest": 4}}, "ground_state": {"method": "r²SCAN", "program": "our DFT code", "energy_above_hull_meV_per_atom": 0, "magnetic_order": "none"}, "run_times": {"this_property": ["Our DFT code, r²SCAN single point with density of states (6 atoms, 8×8×8 k-mesh, 17×17×17 k-mesh for the density of states): 16 s on 16 vCPUs (Intel Xeon)."]}}